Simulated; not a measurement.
{"formula": "KBS3", "space_group": "P2_1/c", "property": "effective masses", "method": {"name": "r²SCAN without spin–orbit coupling or phonons, as the bare bands' conductivity masses, averaged over each edge's carriers at 300 K", "program": "The DFT code and BoltzTraP2 26.3.1", "known_error": "In our tests against HSE06 with spin–orbit coupling, r²SCAN's mean masses were 8% off for the electrons of 12 semiconductors and 13% off for the holes of nine, which were mostly too light."}, "notes": ["A carrier's mass is the harmonic mean over directions.", "The distance to the next band is the least at one k-point, among the states within 0.1 eV of the edge.", "Coordinates of k are in the reciprocal axes of the conventional cell.", "The remaining notes are on the crystal's structure and ground state.", "The gap in r²SCAN is typically 20 to 30% too narrow, by our tests."], "values": {"electron_mass_mₑ": 3.0, "electron_masses_by_direction_mₑ": {"at 3° from c": 1.8, "at 3° from the normal to the bc plane": 4.2, "along b": 4.5}, "electron_density_of_states_mass_mₑ": 4.5, "effective_density_of_conduction_states_at_300_K_per_cm3": 2.4e+20, "conduction_bottom_at": "near k = (0.18, 0.02, 0.35)", "distance_to_the_next_conduction_band_eV": 0.0, "hole_mass_mₑ": 1.8, "hole_masses_by_direction_mₑ": {"at 6° from a": 1.4, "along b": 1.6, "at 6° from the normal to the ab plane": 3.3}, "hole_density_of_states_mass_mₑ": 2.5, "effective_density_of_valence_states_at_300_K_per_cm3": 1e+20, "valence_top_at": "near k = (0.02, 0, −0.08)", "distance_to_the_next_valence_band_eV": 0.12}, "structure": {"cell": {"a": 6.889, "b": 11.593, "c": 5.827, "beta": 104.16}, "sites": [["K", "4e", 0.2466, 0.0818, 0.2954], ["B", "4e", 0.2027, 0.7316, 0.2043], ["S", "4e", 0.0454, 0.6949, 0.8966], ["S", "4e", 0.3085, 0.5933, 0.3656], ["S", "4e", 0.435, 0.6754, 0.685]], "relaxed_in": "r²SCAN", "starting_structure": "a guess, made by putting other elements into another crystal's structure, and relaxing or resizing it with learned potentials"}, "ground_state": {"method": "r²SCAN", "program": "dft", "energy_above_hull_meV_per_atom": 12, "magnetic_order": "none"}, "run_times": {"this_property": ["r²SCAN single point with band energies, 5 runs (20 atoms, 24 k-points): from 9 s (bands at 44 k-points) to 31 s (bands at 278 k-points) on 16 vCPUs, summing to 1.8 min.", "r²SCAN single point with band energies (20 atoms, 24 k-points, bands at 2 k-points): 12 s on 4 vCPUs (Intel Xeon).", "BoltzTraP2, band interpolation and Boltzmann transport (20 atoms, 8 bands, 543 irreducible k-points): 6 s on 4 vCPUs (AMD EPYC).", "Together these used 29 vCPU-minutes."]}}